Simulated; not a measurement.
{"series": "Adsorption of the fluoromethanes on bare monoclinic ZrO₂(-111)", "what_changes": "the number of F", "about": "These values are gathered from the members' own records, and the series may have further members that aren't given here. A pair of members is compared in the methods that have both. The methods disagree on it if two put it in opposite orders, each by more than any stated margin, and it's otherwise too close to tell if one is within that margin. Signs are counted likewise. A percentage is null where the mean size is within the margin. Agreement between methods doesn't show that they're right.", "quantities": [{"quantity": "adsorption energy, in eV", "methods_and_checks": ["Plane-wave PAW DFT, with one adsorbate in a periodic slab's cell. A learned potential proposed the poses, r²SCAN+rVV10 relaxed the best, and the other functionals took its lowest structure, which they relaxed again on metals and left as it was elsewhere, so another form may be lower in them. Each value is for the lowest structure found in which the adsorbate stays whole, counted from the clean slab and the free adsorbate, and is negative for binding. A member that reacted in every start, or in effect in its lowest structure, is missing. Reactions weren't searched for and no barrier was calculated, so a member with no remark on a lower product may be only metastable too. Members can also differ in their cell, as each one's coverage shows, and unlike surfaces in their slab's thickness and in how fully they're ended."], "members": [{"member": "CH4", "note": "0.8 per nm²; H partly bonded to the surface's Zr at 2.64 Å", "r²SCAN+rVV10": -0.29, "rev-vdW-DF2": -0.22, "RPBE-D3": -0.22, "HSE06-D3": -0.31, "ωB97M-V": -0.3}, {"member": "CH3F", "note": "0.8 per nm²; F bonded to the surface's Zr at 2.35 Å; its class is unchecked against measurements", "r²SCAN+rVV10": -0.75, "rev-vdW-DF2": -0.61, "RPBE-D3": -0.48, "HSE06-D3": -0.67, "ωB97M-V": -0.77}, {"member": "CH2F2", "note": "0.8 per nm²; F bonded to the surface's Zr at 2.51 Å; its class is unchecked against measurements", "r²SCAN+rVV10": -0.84, "rev-vdW-DF2": -0.64, "RPBE-D3": -0.44, "HSE06-D3": -0.68, "ωB97M-V": -0.85}, {"member": "CHF3", "note": "0.8 per nm²; F bonded to the surface's Zr at 2.54 Å; its class is unchecked against measurements", "r²SCAN+rVV10": -0.73, "rev-vdW-DF2": -0.55, "RPBE-D3": -0.39, "HSE06-D3": -0.6, "ωB97M-V": -0.74}, {"member": "CF4", "note": "0.8 per nm²; F bonded to the surface's Zr at 2.67 Å; its class is unchecked against measurements", "r²SCAN+rVV10": -0.42, "rev-vdW-DF2": -0.26, "RPBE-D3": -0.13, "HSE06-D3": -0.29, "ωB97M-V": -0.41}], "agreement": {"margin": 0.05, "all methods": {"on_each_member's_sign": {"agree": 5, "disagree": 0}, "on_each_pair's_order": {"agree": 6, "disagree": 1, "too_close_to_tell": 3}}, "rev-vdW-DF2 against r²SCAN+rVV10": {"on_each_member's_sign": {"agree": 5, "disagree": 0}, "on_each_pair's_order": {"agree": 7, "disagree": 0, "too_close_to_tell": 3}, "mean_difference": 0.15, "mean_absolute_difference_as_percent_of_the_mean_size": 24.8, "mean_absolute_difference_in_changes_between_members_as_percent_of_their_mean_size": 21.0}, "RPBE-D3 against r²SCAN+rVV10": {"on_each_member's_sign": {"agree": 5, "disagree": 0}, "on_each_pair's_order": {"agree": 6, "disagree": 1, "too_close_to_tell": 3}, "mean_difference": 0.274, "mean_absolute_difference_as_percent_of_the_mean_size": 45.2, "mean_absolute_difference_in_changes_between_members_as_percent_of_their_mean_size": 51.0}, "HSE06-D3 against r²SCAN+rVV10": {"on_each_member's_sign": {"agree": 5, "disagree": 0}, "on_each_pair's_order": {"agree": 7, "disagree": 0, "too_close_to_tell": 3}, "mean_difference": 0.096, "mean_absolute_difference_as_percent_of_the_mean_size": 17.2, "mean_absolute_difference_in_changes_between_members_as_percent_of_their_mean_size": 28.7}, "ωB97M-V against r²SCAN+rVV10": {"on_each_member's_sign": {"agree": 5, "disagree": 0}, "on_each_pair's_order": {"agree": 9, "disagree": 0, "too_close_to_tell": 1}, "mean_difference": -0.008, "mean_absolute_difference_as_percent_of_the_mean_size": 2.0, "mean_absolute_difference_in_changes_between_members_as_percent_of_their_mean_size": 4.2}}}]}